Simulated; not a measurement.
{"series": "Adsorption of RuCp2 on AlN(0001)", "what_changes": "how the surface is ended", "about": "These values are gathered from the members' own records, and the series may have further members that aren't given here. A pair of members is compared in the methods that have both. The methods disagree on it if two put it in opposite orders, each by more than any stated margin, and it's otherwise too close to tell if one is within that margin. Signs are counted likewise. A percentage is null where the mean size is within the margin. Agreement between methods doesn't show that they're right.", "quantities": [{"quantity": "adsorption energy, in eV", "methods_and_checks": ["Plane-wave PAW DFT, with one adsorbate in a periodic slab's cell. A learned potential proposed the poses, r²SCAN+rVV10 relaxed the best, and the other functionals took its lowest structure, which they relaxed again on metals and left as it was elsewhere, so another form may be lower in them. Each value is for the lowest structure found in which the adsorbate stays whole, counted from the clean slab and the free adsorbate, and is negative for binding. A member that reacted in every start, or in effect in its lowest structure, is missing. Reactions weren't searched for and no barrier was calculated, so a member with no remark on a lower product may be only metastable too. Members can also differ in their cell, as each one's coverage shows, and unlike surfaces in their slab's thickness and in how fully they're ended."], "members": [{"member": "AlN(0001), with three F for every four top Al atoms", "note": "1.0 per nm²; C partly bonded to the surface's Al at 2.40 Å, with 6 Al–F bonds of the slab opened; its class is unchecked against measurements", "r²SCAN+rVV10": -1.93, "rev-vdW-DF2": -1.51, "RPBE-D3": -1.67, "HSE06-D3": -2.09, "ωB97M-V": -1.8}, {"member": "AlN(0001), with NH₂ on three in four of the top Al atoms and NH₃ on the rest", "note": "1.0 per nm²; no bond to the surface; its class is unchecked against measurements", "r²SCAN+rVV10": -0.52, "rev-vdW-DF2": -0.42, "RPBE-D3": -0.55, "HSE06-D3": -0.55, "ωB97M-V": -0.61}, {"member": "AlN(0001), with OH on three in four of the top Al atoms and H₂O on the rest", "note": "1.0 per nm²; no bond to the surface, with 1 O–H bond of the slab opened; counted from a metastable form of the clean slab; its class is unchecked against measurements", "r²SCAN+rVV10": -0.57, "rev-vdW-DF2": -0.46, "RPBE-D3": -0.53, "HSE06-D3": -0.61, "ωB97M-V": -0.63}], "agreement": {"margin": 0.05, "all methods": {"on_each_member's_sign": {"agree": 3, "disagree": 0}, "on_each_pair's_order": {"agree": 2, "disagree": 0, "too_close_to_tell": 1}}, "rev-vdW-DF2 against r²SCAN+rVV10": {"on_each_member's_sign": {"agree": 3, "disagree": 0}, "on_each_pair's_order": {"agree": 2, "disagree": 0, "too_close_to_tell": 1}, "mean_difference": 0.21, "mean_absolute_difference_as_percent_of_the_mean_size": 20.9, "mean_absolute_difference_in_changes_between_members_as_percent_of_their_mean_size": 22.7}, "RPBE-D3 against r²SCAN+rVV10": {"on_each_member's_sign": {"agree": 3, "disagree": 0}, "on_each_pair's_order": {"agree": 2, "disagree": 0, "too_close_to_tell": 1}, "mean_difference": 0.09, "mean_absolute_difference_as_percent_of_the_mean_size": 10.9, "mean_absolute_difference_in_changes_between_members_as_percent_of_their_mean_size": 20.6}, "HSE06-D3 against r²SCAN+rVV10": {"on_each_member's_sign": {"agree": 3, "disagree": 0}, "on_each_pair's_order": {"agree": 2, "disagree": 0, "too_close_to_tell": 1}, "mean_difference": -0.0767, "mean_absolute_difference_as_percent_of_the_mean_size": 7.6, "mean_absolute_difference_in_changes_between_members_as_percent_of_their_mean_size": 9.2}, "ωB97M-V against r²SCAN+rVV10": {"on_each_member's_sign": {"agree": 3, "disagree": 0}, "on_each_pair's_order": {"agree": 2, "disagree": 0, "too_close_to_tell": 1}, "mean_difference": -0.00667, "mean_absolute_difference_as_percent_of_the_mean_size": 9.3, "mean_absolute_difference_in_changes_between_members_as_percent_of_their_mean_size": 15.6}}}]}